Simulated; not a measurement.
{"material": "P-6m2 WC(10-10) on P4₂/nmc HgI₂(001)", "family": "metals on semiconductors and insulators", "design": {"substrate": "HgI2", "film": "WC", "fit": 1}, "method": "One abrupt interface between two stoichiometric slabs in vacuum, at 0 K, with the film strained to the substrate. Indices are on the axes of each space group's standard setting. Each crystal was relaxed beforehand in r²SCAN+rVV10 in VASP. The learned potential PET-MAD ranked its faces and endings, and with D3 chose the arrangement, and but for magnetic metals and some other magnets set the film's thinning and inner displacements and each slab's far face, which DFT holds as they are. r²SCAN+rVV10 in our DFT code (PAW, 480 eV, dipole correction) relaxed up to 6 Å on each side of the interface, and the same atoms of each slab alone, for up to three pairs of endings. The values are those of the pair with the highest work of separation less the cost of its two cuts, which is the potential's less what the bare slabs gain in DFT. Band edges are those of the unstrained bulk crystals in HSE06, plus any spin–orbit shift from r²SCAN in VASP, lined up by the atoms' potentials in each slab's middle, and followed to the interface along any field there.", "check_against_measurements": {"summary": "The barriers were compared with published measurements on 249 pairs, whatever face was measured and with a pair's two barriers related by its measured gap, and were 0.45 eV off for electrons and 0.53 for holes (root mean square), with the largest misses on wide gaps. Their differences between two substrates under one metal beat predicting none, though for electrons only narrowly without the gaps of over 5 eV, but those between two metals on one substrate didn't: they were 0.44 eV off against 0.38, though 70% of those measured at 0.2 eV or more had the right sign. The works were compared with those of 62 pairs, mostly from liquid drops on ceramics or glass and then raised by 28% (the median by which the solid metals' calculated surface energies exceed their liquids' measured surface tensions), and were 0.76 J/m² too high on average, most of all on nitrides, SiC and diamond, and their differences were worse than predicting none (1.04 against 0.54 J/m²). The dipole is unchecked. Where two metals' barriers were calculated to differ by 0.65 eV or more, the measured difference was typically a third of that, so a ranking of metals is the calculation's, and may not hold in real contacts. The 25 electron barriers that were calculated at 0.6 eV or less, with 1.5 eV or more for holes, were 0.5 eV too low on average. About a fifth of the library was added after this comparison: most of its magnets, ordered alloys and semimetals, every crystal of over 24 atoms, and those with Pr, Nd or a noble gas. Eleven electron barriers with those metals, seven of them Cr's, were then 0.77 eV off, or 0.43 without Cr on BN, which was 2.2 eV too low. Three more were stopped unfinished.", "properties": {"electron barrier": {"bar": "missed, with an error in a change of substrate of 0.63 eV, against a bar of 0.40 and 1.31 for predicting no change", "least_change_taken_as_resolved": "0.65 eV"}, "hole barrier": {"bar": "missed, with an error in a change of substrate of 0.80 eV, against a bar of 0.40 and 1.71 for predicting no change", "least_change_taken_as_resolved": "0.8 eV"}}, "failed": {"a barrier's change between two metals on one substrate": "an error of 0.44 eV, against a bar of 0.40 and 0.38 for predicting no change", "work of separation": "an error in a change of 1.04 J/m², against a bar of 0.45 and 0.54 for predicting no change"}}, "known_limit": "Against measurements of liquid metals on crystals with a gap, this method's works of separation did worse than predicting no change. They are those of ideal, clean faces, and can be many times the measured ones, above all on diamond, SiC and nitrides.", "warnings": ["Nothing tests how far the two crystals would react in time, or whether this interface could be grown. Other faces, endings or oxygen contents can give very different values."], "substrate": {"formula": "HgI2", "space_group": "P4_2/nmc", "lattice_lengths_A": [4.403, 4.403, 12.571], "face": "(001)", "cells_in_the_ending": 1, "outer_planes_before_relaxing": "I, Hg at 1.8 Å", "on_the_relaxed_bare_face": "each element's outermost atom lies at a depth of 0.0 Å for I and 1.8 Å for Hg", "hse06_gap_eV": 1.77, "r2scan_rvv10_gap_without_spin_orbit_coupling_eV": 1.47, "spin_orbit_coupling_included": true, "bare_ionisation_energy_eV": 6.24, "bare_electron_affinity_eV": 4.48}, "film": {"formula": "WC", "space_group": "P-6m2", "lattice_lengths_A": [2.905, 2.905, 2.833], "face": "(10-10)", "cells_in_the_ending": 1, "outer_planes_before_relaxing": "C, W at 0.8 Å, C at 2.5 Å", "on_the_relaxed_bare_face": "each element's outermost atom lies at a depth of 0.0 Å for C and 0.7 Å for W", "note": "The lattice lengths are the unstrained crystal's, and the bare levels the strained film's.", "bare_work_function_eV": 5.59}, "fit": "5 cells of WC(10-10) on 2 of HgI₂(001), with [2-423] along [110], in 38.8 Å² and 74 atoms; the film is strained by −1.7% and −4.2% in the plane and +1.7% along its normal", "values": {"electron_barrier_eV": 1.01, "hole_barrier_eV": 0.76, "work_of_separation_J_per_m2": 0.27, "shortest_distance_across_A": 3.5, "interface_dipole_eV": 0.11}, "standard_errors": {}, "definitions": {"electron_barrier_eV": "The substrate's conduction edge less the Fermi level.", "hole_barrier_eV": "The Fermi level less the substrate's valence edge.", "work_of_separation_J_per_m2": "The energy to part the interface into two relaxed slabs, with the film still strained.", "shortest_distance_across_A": "The shortest distance between an atom of the substrate and one of the film.", "interface_dipole_eV": "How far joining raises the film's levels against the substrate's, from where a common vacuum level puts them."}, "search": ["the learned potential PET-MAD, with D3's dispersion, relaxed 32 placings, and has a work of separation of 0.23 J/m² for this one", "HgI₂ ends, before relaxing and in one cell of its face, in I, Hg at 1.8 Å", "WC ends, before relaxing and in one cell of its face, in C, W at 0.8 Å, C at 2.5 Å"], "other_endings": [], "bonding": "shortest distance across 3.50 Å (C–I, the film's atom first); contacts within 1.17 times their covalent radii and 0.7 Å of both atoms' shortest: none", "structure": {"cell_A": [[4.403, 4.403, 0.0], [-4.403, 4.403, 0.0], [0.0, 0.0, 50.4]], "symbols": "I Hg I I Hg I I Hg I I Hg I I Hg I I Hg I I Hg I I Hg I W C W C W C W C W C W C W C W C W C W C W C W C W C W C W C W C W C W C W C W C W C W C W C W C W C", "substrate_atoms": 24, "positions_from_the_learned_potential_A": [[-2.19, 4.4, 6.84], [-4.39, 4.4, 8.61], [0.01, 2.2, 10.38], [-2.2, 4.4, 13.03], [2.2, 2.2, 14.8], [0.0, 2.2, 16.57], [-2.2, 4.4, 19.31], [0.0, 0.0, 21.08], [0.0, 2.2, 22.85], [-2.25, 4.38, 25.5], [2.14, 2.17, 27.23], [-0.02, 2.27, 29.04], [2.22, 4.4, 6.84], [0.01, 4.4, 8.61], [0.01, 6.6, 10.38], [2.2, 4.4, 13.03], [-2.2, 2.2, 14.8], [-0.0, 6.6, 16.57], [2.2, 4.4, 19.31], [0.0, 4.4, 21.08], [-0.0, 6.6, 22.85], [2.14, 4.41, 25.51], [2.19, 6.57, 27.29], [-0.06, 6.66, 28.98], [1.49, 5.24, 43.56], [-0.27, 4.36, 42.77], [1.05, 3.92, 41.07], [0.17, 5.68, 40.19], [1.49, 5.24, 38.5], [-0.27, 4.36, 37.63], [1.05, 3.92, 35.93], [0.17, 5.68, 35.07], [1.49, 5.23, 33.34], [-0.27, 4.36, 32.68], [0.61, 2.59, 43.56], [-1.15, 1.71, 42.77], [0.17, 1.28, 41.07], [-0.71, 3.04, 40.19], [0.61, 2.6, 38.5], [-1.15, 1.72, 37.63], [0.17, 1.27, 35.93], [-0.71, 3.03, 35.07], [0.61, 2.6, 33.33], [-1.15, 1.71, 32.69], [4.13, 4.36, 43.56], [2.37, 3.47, 42.77], [-0.71, 7.44, 41.07], [2.81, 4.8, 40.19], [4.13, 4.36, 38.5], [2.37, 3.48, 37.63], [-0.71, 7.44, 35.93], [2.81, 4.8, 35.07], [4.14, 4.36, 33.34], [2.37, 3.47, 32.68], [-1.15, 6.12, 43.56], [-2.92, 5.24, 42.77], [-1.59, 4.8, 41.07], [1.93, 2.16, 40.19], [-1.15, 6.12, 38.5], [-2.91, 5.24, 37.63], [-1.59, 4.8, 35.93], [1.93, 2.15, 35.07], [-1.15, 6.12, 33.33], [-2.91, 5.24, 32.69], [-2.03, 3.48, 43.56], [0.61, 7.0, 42.77], [1.93, 6.56, 41.07], [-3.36, 3.92, 40.19], [-2.03, 3.48, 38.5], [0.61, 7.0, 37.63], [1.93, 6.56, 35.93], [-3.35, 3.91, 35.07], [-2.03, 3.48, 33.33], [0.61, 7.0, 32.69]], "relaxed_positions_A": [[-2.19, 4.4, 6.84], [-4.39, 4.4, 8.61], [0.01, 2.2, 10.38], [-2.2, 4.4, 13.03], [2.2, 2.2, 14.8], [0.0, 2.2, 16.57], [-2.2, 4.4, 19.31], [0.0, 0.0, 21.08], [0.0, 2.2, 22.85], [-2.19, 4.37, 25.66], [2.22, 2.19, 27.41], [0.03, 2.12, 29.2], [2.22, 4.4, 6.84], [0.01, 4.4, 8.61], [0.01, 6.6, 10.38], [2.2, 4.4, 13.03], [-2.2, 2.2, 14.8], [0.0, 6.6, 16.57], [2.2, 4.4, 19.31], [0.0, 4.4, 21.08], [0.0, 6.6, 22.85], [2.2, 4.39, 25.66], [2.21, 6.59, 27.44], [0.0, 6.57, 29.2], [1.48, 5.25, 43.47], [-0.28, 4.37, 42.68], [1.04, 3.93, 40.98], [0.16, 5.69, 40.11], [1.48, 5.25, 38.42], [-0.28, 4.37, 37.55], [1.04, 3.93, 35.85], [0.16, 5.69, 34.99], [1.48, 5.25, 33.28], [-0.28, 4.37, 32.61], [0.6, 2.61, 43.47], [-1.16, 1.73, 42.68], [0.16, 1.29, 40.98], [-0.72, 3.05, 40.11], [0.6, 2.61, 38.42], [-1.16, 1.73, 37.55], [0.16, 1.29, 35.85], [-0.72, 3.05, 34.99], [0.6, 2.61, 33.28], [-1.16, 1.74, 32.61], [4.12, 4.37, 43.47], [2.36, 3.49, 42.68], [-0.72, 7.45, 40.98], [2.8, 4.81, 40.11], [4.12, 4.37, 38.42], [2.36, 3.49, 37.55], [-0.72, 7.46, 35.85], [2.8, 4.81, 34.99], [4.12, 4.38, 33.27], [2.36, 3.49, 32.61], [-1.16, 6.13, 43.47], [-2.93, 5.25, 42.68], [-1.6, 4.81, 40.98], [1.92, 2.17, 40.11], [-1.16, 6.13, 38.42], [-2.92, 5.25, 37.55], [-1.6, 4.81, 35.85], [1.92, 2.17, 34.99], [-1.16, 6.13, 33.28], [-2.92, 5.25, 32.61], [-2.04, 3.49, 43.47], [0.6, 7.01, 42.68], [1.92, 6.57, 40.98], [-3.37, 3.93, 40.11], [-2.04, 3.49, 38.42], [0.6, 7.02, 37.55], [1.92, 6.57, 35.85], [-3.36, 3.93, 34.99], [-2.04, 3.49, 33.28], [0.6, 7.02, 32.62]], "largest_force_eV_per_A": 0.051}, "run_times": ["structure search with the learned potential PET-MAD and D3 (74 atoms): 134 s on 16 vCPUs (AMD EPYC).", "r²SCAN+rVV10 potentials and edges of a bulk crystal in our DFT code (6 atoms): 5 s on 16 vCPUs (AMD EPYC).", "HSE06 band edges of a bulk crystal in our DFT code (6 atoms): 13 s on 16 vCPUs (AMD EPYC).", "r²SCAN+rVV10 relaxation of a slab in our DFT code, 3 runs (24 to 74 atoms): 30 to 630 s each on 16 vCPUs (AMD EPYC, Intel Xeon).", "r²SCAN+rVV10 single point of a slab in our DFT code, 3 runs (24 to 74 atoms): 36 to 300 s each on 16 vCPUs (AMD EPYC, Intel Xeon)."]}